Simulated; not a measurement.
{"series": "Adsorption of the hydrogen halides on Co(0001), with a full layer of H in fcc hollows", "what_changes": "the halogen", "about": "These values are gathered from the members' own records, and the series may have further members that aren't given here. A pair of members is compared in the methods that have both. The methods disagree on it if two put it in opposite orders, each by more than any stated margin, and it's otherwise too close to tell if one is within that margin. Signs are counted likewise. A percentage is null where the mean size is within the margin. Agreement between methods doesn't show that they're right.", "quantities": [{"quantity": "adsorption energy, in eV", "methods_and_checks": ["Plane-wave PAW DFT, with one adsorbate in a periodic slab's cell. A learned potential proposed the poses, r²SCAN+rVV10 relaxed the best, and the other functionals took its lowest structure, which they relaxed again on metals and left as it was elsewhere, so another form may be lower in them. Each value is for the lowest structure found in which the adsorbate stays whole, counted from the clean slab and the free adsorbate, and is negative for binding. A member that reacted in every start, or in effect in its lowest structure, is missing. Reactions weren't searched for and no barrier was calculated, so a member with no remark on a lower product may be only metastable too. Members can also differ in their cell, as each one's coverage shows, and unlike surfaces in their slab's thickness and in how fully they're ended."], "members": [{"member": "HF", "note": "1.2 per nm²; no bond to the surface; its class is unchecked against measurements", "r²SCAN+rVV10": -0.15, "rev-vdW-DF2": -0.12, "vdW-DF2": -0.13}, {"member": "HCl", "note": "1.2 per nm²; no bond to the surface; its class is unchecked against measurements", "r²SCAN+rVV10": -0.17, "rev-vdW-DF2": -0.15, "vdW-DF2": -0.15}, {"member": "HBr", "note": "1.2 per nm²; no bond to the surface; its class is unchecked against measurements", "r²SCAN+rVV10": -0.19, "rev-vdW-DF2": -0.17, "vdW-DF2": -0.17}], "agreement": {"margin": 0.05, "rev-vdW-DF2 against r²SCAN+rVV10": {"on_each_member's_sign": {"agree": 3, "disagree": 0}, "on_each_pair's_order": {"agree": 0, "disagree": 0, "too_close_to_tell": 3}, "mean_difference": 0.0233, "mean_absolute_difference_as_percent_of_the_mean_size": 13.7, "mean_absolute_difference_in_changes_between_members_as_percent_of_their_mean_size": null}, "vdW-DF2 against r²SCAN+rVV10": {"on_each_member's_sign": {"agree": 3, "disagree": 0}, "on_each_pair's_order": {"agree": 0, "disagree": 0, "too_close_to_tell": 3}, "mean_difference": 0.02, "mean_absolute_difference_as_percent_of_the_mean_size": 11.8, "mean_absolute_difference_in_changes_between_members_as_percent_of_their_mean_size": null}}}]}